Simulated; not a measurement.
{"material": "Pmc2₁ AlGaN₂(010) [wurtzite (10-10)] on Immm Rb₂PtS₂(011)", "family": "junctions of semiconductors and insulators", "design": {"substrate": "Rb2PtS2", "film": "AlGaN2", "fit": 1}, "method": "One abrupt interface between two stoichiometric slabs in vacuum, at 0 K, with the film strained to the substrate. Indices are on the axes of each space group's standard setting. Each crystal was relaxed beforehand in r²SCAN+rVV10 in VASP. The learned potential PET-MAD ranked its faces and endings, and with D3 chose the arrangement, and but for magnetic metals and some other magnets set the film's thinning and inner displacements and each slab's far face, which DFT holds as they are. r²SCAN+rVV10 in our DFT code (PAW, 480 eV, dipole correction) relaxed up to 6 Å on each side of the interface, and the same atoms of each slab alone, for up to three pairs of endings. The values are those of the pair with the highest work of separation less the cost of its two cuts, which is the potential's less what the bare slabs gain in DFT. Band edges are those of the unstrained bulk crystals in HSE06, plus any spin–orbit shift from r²SCAN in VASP, lined up by the atoms' potentials in each slab's middle, and followed to the interface along any field there.", "check_against_measurements": {"summary": "The valence offsets were compared with published measurements on 103 pairs, whatever face was measured, and the conduction offsets on 40, many of them derived from measured gaps. They were 0.91 and 0.93 eV off (root mean square). Half of the valence offsets were within 0.38 eV, but 19 missed by over 1 eV, and the worst by 3.9 eV. Sorted afterwards, those with a face that is said to be made neutral by a partly filled plane, or with a warning of a field, did no better than predicting no change, and those with a gap of over 6 eV were about 1.2 eV off. The work and the dipole are unchecked. About a fifth of the library was added after this comparison: most of its magnets, ordered alloys and semimetals, every crystal of over 24 atoms, and those with Pr, Nd or a noble gas.", "properties": {"valence offset": {"bar": "missed, with a mean error in a change of 0.92 eV, against a bar of 0.35 and 1.76 for predicting no change", "least_change_taken_as_resolved": "0.95 eV"}, "conduction offset": {"bar": "missed, with a mean error in a change of 0.70 eV, against a bar of 0.35 and 1.42 for predicting no change", "least_change_taken_as_resolved": "0.95 eV"}}}, "known_limit": "Our DFT code often warns that a k-mesh, which is shifted off Γ, lacks the crystal's symmetry. For 107 bulk crystals with that warning, the HSE06 gaps were within 0.1 eV of VASP's. Its effect on the slabs is untested.", "warnings": ["Under this face, AlGaN₂'s ordered cell has planes with unlike shares of Ga and Al, where a random alloy's are alike. So its bare levels and the values belong to this ordering and ending, and needn't be the alloy's.", "AlGaN₂ is a small ordered cell, which stands for a crystal whose mixed atoms are usually disordered. Its gap and band edges may differ from a random one's by a few tenths of an eV.", "Nothing tests how far the two crystals would react in time, or whether this interface could be grown. Other faces, endings or oxygen contents can give very different values."], "substrate": {"formula": "Rb2PtS2", "space_group": "Immm", "lattice_lengths_A": [3.641, 7.262, 9.792], "face": "(011)", "cells_in_the_ending": 1, "outer_planes_before_relaxing": "Rb, S at 0.6 Å, Pt at 1.8 Å", "on_the_relaxed_bare_face": "each element's outermost atom lies at a depth of 0.0 Å for Rb, 0.4 Å for S and 1.7 Å for Pt", "hse06_gap_eV": 2.41, "r2scan_rvv10_gap_without_spin_orbit_coupling_eV": 1.5, "spin_orbit_coupling_included": true, "bare_ionisation_energy_eV": 3.27, "bare_electron_affinity_eV": 0.86}, "film": {"formula": "AlGaN2", "space_group": "Pmc2_1", "lattice_lengths_A": [3.141, 5.435, 5.088], "face": "(010)", "cells_in_the_ending": 1, "outer_planes_before_relaxing": "GaN, AlN at 0.9 Å, AlN at 2.7 Å", "on_the_relaxed_bare_face": "each element's outermost atom lies at a depth of 0.0 Å for N, 0.2 Å for Ga and 0.7 Å for Al", "note": "The lattice lengths are the unstrained crystal's, and the bare levels the strained film's.", "hse06_gap_eV": 4.39, "r2scan_rvv10_gap_without_spin_orbit_coupling_eV": 3.55, "spin_orbit_coupling_included": true, "bare_ionisation_energy_eV": 6.87, "bare_electron_affinity_eV": 2.48}, "fit": "4 cells of AlGaN₂(010) on 3 of Rb₂PtS₂(011), with [100] along [11-1], in 66.6 Å² and 188 atoms; the film is strained by +2.9% and +1.2% in the plane and −1.0% along its normal", "values": {"valence_offset_eV": -1.7, "conduction_offset_eV": 0.28, "work_of_separation_J_per_m2": 0.56, "shortest_distance_across_A": 2.49, "interface_dipole_eV": 1.91, "alignment": "straddling (type I), with the lower conduction edge in Rb₂PtS₂ and the higher valence edge in Rb₂PtS₂"}, "standard_errors": {}, "definitions": {"valence_offset_eV": "The film's valence edge less the substrate's.", "conduction_offset_eV": "The film's conduction edge less the substrate's.", "work_of_separation_J_per_m2": "The energy to part the interface into two relaxed slabs, with the film still strained.", "shortest_distance_across_A": "The shortest distance between an atom of the substrate and one of the film.", "interface_dipole_eV": "How far joining raises the film's levels against the substrate's, from where a common vacuum level puts them."}, "search": ["the learned potential PET-MAD, with D3's dispersion, relaxed 32 placings, and has a work of separation of 0.63 J/m² for this one", "Rb₂PtS₂ ends, before relaxing and in one cell of its face, in Rb, S at 0.6 Å, Pt at 1.8 Å", "AlGaN₂ ends, before relaxing and in one cell of its face, in GaN, AlN at 0.9 Å, AlN at 2.7 Å", "AlGaN₂'s indices are on its ordered cell's axes, and its (010) is the (10-10) face of its parent wurtzite"], "other_endings": [], "bonding": "shortest distance across 2.49 Å (Ga–S, the film's atom first); contacts within 1.17 times their covalent radii and 0.7 Å of both atoms' shortest: Ga–S 1.5 per nm² at 2.49 Å, N–Rb 6.0 per nm² at 2.84–3.38 Å, Ga–Rb 4.5 per nm² at 3.13–3.47 Å, Al–Rb 3.0 per nm² at 3.42–3.82 Å", "structure": {"cell_A": [[1.821, 6.095, 0.0], [-10.924, 0.0, 0.0], [0.0, 0.0, 56.0]], "symbols": "Rb S Pt S Rb Rb S Pt S Rb Rb S Pt S Rb Rb S Pt S Rb Rb S Pt S Rb Rb S Pt S Rb Rb S Pt S Rb Rb S Pt S Rb Rb S Pt S Rb Rb S Pt S Rb Rb S Pt S Rb Rb S Pt S Rb Ga N Al N N Al N Ga Ga N Al N N Al N Ga Ga N Al N N Al N Ga Ga N Al N N Al N Ga Ga N Al N N Al N Ga Ga N Al N N Al N Ga Ga N Al N N Al N Ga Ga N Al N N Al N Ga Ga N Al N N Al N Ga Ga N Al N N Al N Ga Ga N Al N N Al N Ga Ga N Al N N Al N Ga Ga N Al N N Al N Ga Ga N Al N N Al N Ga Ga N Al N N Al N Ga Ga N Al N N Al N Ga", "substrate_atoms": 60, "positions_from_the_learned_potential_A": [[-7.29, 1.67, 6.53], [-5.47, 4.38, 7.03], [-7.29, 5.28, 8.27], [-7.29, 0.12, 9.47], [-5.47, 2.89, 10.09], [-7.28, 5.96, 12.29], [-7.28, 2.63, 12.87], [-5.46, 3.54, 14.09], [-7.28, 4.45, 15.32], [-7.28, 1.11, 15.89], [-5.46, 4.19, 18.13], [-5.46, 0.86, 18.7], [-7.28, 1.77, 19.93], [-5.46, 2.68, 21.15], [-7.28, 5.44, 21.72], [-7.27, 2.34, 23.99], [-5.5, 5.13, 24.64], [-3.62, 6.04, 25.79], [-7.23, 0.65, 27.27], [-5.27, 3.38, 27.54], [-3.64, 1.67, 6.53], [-1.83, 4.38, 7.03], [-3.65, 5.28, 8.27], [-3.65, 0.12, 9.47], [-1.82, 2.89, 10.09], [-3.64, 5.96, 12.29], [-3.64, 2.63, 12.87], [-1.82, 3.54, 14.09], [-3.64, 4.45, 15.32], [-3.64, 1.11, 15.89], [-1.82, 4.19, 18.13], [-1.82, 0.86, 18.7], [-3.64, 1.77, 19.93], [-1.82, 2.68, 21.15], [-3.64, 5.44, 21.72], [-3.65, 2.44, 23.88], [-1.88, 5.22, 24.39], [0.01, 6.05, 25.6], [-3.56, 0.9, 26.81], [-1.89, 3.73, 27.36], [-0.0, 1.67, 6.53], [-9.11, 4.38, 7.03], [-0.01, 5.28, 8.27], [-0.01, 0.12, 9.47], [-9.11, 2.89, 10.09], [-0.0, 5.96, 12.29], [0.0, 2.63, 12.87], [-9.1, 3.54, 14.09], [0.0, 4.45, 15.32], [0.0, 1.11, 15.89], [-9.1, 4.19, 18.13], [-9.1, 0.86, 18.7], [-0.0, 1.77, 19.93], [-9.1, 2.68, 21.15], [-0.0, 5.44, 21.72], [0.02, 2.42, 23.97], [-9.0, 5.19, 24.5], [-7.3, 6.01, 25.92], [-0.13, 0.77, 27.0], [-9.16, 3.41, 27.43], [-4.11, 2.94, 49.28], [-5.84, 3.47, 49.47], [-5.97, 5.17, 48.76], [-7.82, 5.73, 48.68], [-5.33, 4.97, 46.92], [-3.5, 4.42, 46.85], [-8.35, 4.23, 46.05], [-6.43, 3.64, 46.02], [-3.95, 2.89, 44.2], [-5.86, 3.47, 44.16], [-6.0, 5.17, 43.31], [-7.84, 5.74, 43.28], [-5.34, 4.98, 41.55], [-3.5, 4.41, 41.52], [-8.36, 4.23, 40.67], [-6.45, 3.65, 40.64], [-3.95, 2.89, 38.82], [-5.86, 3.47, 38.78], [-6.0, 5.17, 37.93], [-7.84, 5.74, 37.9], [-5.34, 4.98, 36.17], [-3.5, 4.41, 36.14], [-8.36, 4.23, 35.29], [-6.45, 3.65, 35.26], [-3.95, 2.88, 33.44], [-5.86, 3.47, 33.37], [-6.0, 5.21, 32.57], [-7.84, 5.74, 32.52], [-5.33, 5.0, 30.73], [-3.49, 4.41, 30.73], [-8.37, 4.23, 30.0], [-6.65, 3.71, 30.3], [-9.12, 4.46, 49.28], [0.08, 4.99, 49.47], [-1.88, 0.6, 48.76], [-3.72, 1.16, 48.68], [-1.24, 0.4, 46.92], [-8.51, 5.94, 46.85], [-2.43, 5.76, 46.05], [-0.51, 5.17, 46.02], [-8.95, 4.41, 44.2], [0.06, 4.99, 44.16], [-1.9, 0.6, 43.31], [-3.74, 1.17, 43.28], [-1.24, 0.41, 41.55], [-8.5, 5.94, 41.52], [-2.45, 5.76, 40.67], [-0.53, 5.18, 40.64], [-8.95, 4.41, 38.82], [0.06, 4.99, 38.78], [-1.9, 0.6, 37.93], [-3.74, 1.17, 37.9], [-1.24, 0.41, 36.17], [-8.5, 5.94, 36.14], [-2.45, 5.76, 35.29], [-0.53, 5.18, 35.26], [-8.93, 4.41, 33.44], [0.07, 4.99, 33.4], [-1.91, 0.61, 32.63], [-3.74, 1.17, 32.52], [-1.22, 0.4, 30.81], [-8.47, 5.96, 30.69], [-2.44, 5.73, 29.98], [-0.7, 5.25, 30.23], [-3.2, 5.99, 49.28], [-6.75, 0.42, 49.47], [-6.88, 2.12, 48.76], [-8.73, 2.68, 48.68], [-6.24, 1.93, 46.92], [-4.41, 1.37, 46.85], [-9.26, 1.19, 46.05], [-7.34, 0.6, 46.02], [-3.04, 5.94, 44.2], [-6.77, 0.42, 44.16], [-6.91, 2.13, 43.31], [-8.75, 2.69, 43.28], [-6.25, 1.93, 41.55], [-4.41, 1.36, 41.52], [-9.27, 1.18, 40.67], [-7.36, 0.6, 40.64], [-3.04, 5.94, 38.82], [-6.77, 0.42, 38.78], [-6.91, 2.13, 37.93], [-8.75, 2.69, 37.9], [-6.25, 1.93, 36.17], [-4.41, 1.36, 36.14], [-9.27, 1.18, 35.29], [-7.36, 0.6, 35.26], [-3.02, 5.93, 33.43], [-6.75, 0.42, 33.4], [-6.92, 2.1, 32.57], [-8.74, 2.69, 32.55], [-6.25, 1.91, 30.72], [-4.4, 1.36, 30.68], [-9.26, 1.21, 29.97], [-7.49, 0.64, 29.82], [-10.03, 1.41, 49.28], [-0.83, 1.94, 49.47], [-0.97, 3.64, 48.76], [-2.81, 4.21, 48.68], [-0.33, 3.45, 46.92], [-9.42, 2.89, 46.85], [-3.34, 2.71, 46.05], [-1.43, 2.12, 46.02], [-9.86, 1.36, 44.2], [-0.85, 1.94, 44.16], [-0.99, 3.65, 43.31], [-2.83, 4.22, 43.28], [-0.33, 3.46, 41.55], [-9.41, 2.89, 41.52], [-3.36, 2.71, 40.67], [-1.44, 2.13, 40.64], [-9.86, 1.36, 38.82], [-0.85, 1.94, 38.78], [-0.99, 3.65, 37.93], [-2.83, 4.22, 37.9], [-0.33, 3.46, 36.17], [-9.41, 2.89, 36.14], [-3.36, 2.71, 35.29], [-1.44, 2.13, 35.26], [-9.85, 1.35, 33.44], [-0.84, 1.95, 33.4], [-1.01, 3.66, 32.62], [-2.84, 4.2, 32.54], [-0.32, 3.45, 30.77], [-9.39, 2.86, 30.76], [-3.34, 2.72, 29.93], [-1.62, 2.15, 30.22]], "relaxed_positions_A": [[-7.29, 1.67, 6.53], [-5.47, 4.38, 7.03], [-7.29, 5.28, 8.27], [-7.29, 0.12, 9.47], [-5.47, 2.89, 10.09], [-7.28, 5.96, 12.29], [-7.28, 2.63, 12.87], [-5.46, 3.54, 14.09], [-7.28, 4.45, 15.32], [-7.28, 1.11, 15.89], [-5.46, 4.19, 18.13], [-5.46, 0.86, 18.7], [-7.28, 1.77, 19.93], [-5.46, 2.68, 21.15], [-7.28, 5.44, 21.72], [-7.28, 2.34, 23.99], [-5.51, 5.15, 24.67], [-3.63, 6.07, 25.82], [-7.23, 0.71, 27.31], [-5.3, 3.43, 27.46], [-3.64, 1.67, 6.53], [-1.83, 4.38, 7.03], [-3.65, 5.28, 8.27], [-3.65, 0.12, 9.47], [-1.82, 2.89, 10.09], [-3.64, 5.96, 12.29], [-3.64, 2.63, 12.87], [-1.82, 3.54, 14.09], [-3.64, 4.45, 15.32], [-3.64, 1.11, 15.89], [-1.82, 4.19, 18.13], [-1.82, 0.86, 18.7], [-3.64, 1.77, 19.93], [-1.82, 2.68, 21.15], [-3.64, 5.44, 21.72], [-3.65, 2.45, 23.88], [-1.9, 5.27, 24.4], [0.0, 6.09, 25.62], [-3.56, 0.92, 26.85], [-1.89, 3.73, 27.31], [-0.0, 1.67, 6.53], [-9.11, 4.38, 7.03], [-0.01, 5.28, 8.27], [-0.01, 0.12, 9.47], [-9.11, 2.89, 10.09], [0.0, 5.96, 12.29], [0.0, 2.63, 12.87], [-9.1, 3.54, 14.09], [0.0, 4.45, 15.32], [0.0, 1.11, 15.89], [-9.1, 4.19, 18.13], [-9.1, 0.86, 18.7], [0.0, 1.77, 19.93], [-9.1, 2.68, 21.15], [0.0, 5.44, 21.72], [0.0, 2.45, 23.99], [-8.98, 5.22, 24.53], [-7.3, 6.04, 25.96], [-0.14, 0.81, 27.06], [-9.16, 3.45, 27.39], [-4.12, 2.93, 49.28], [-5.84, 3.46, 49.47], [-5.98, 5.16, 48.76], [-7.82, 5.73, 48.68], [-5.34, 4.97, 46.92], [-3.51, 4.41, 46.85], [-8.36, 4.23, 46.05], [-6.44, 3.64, 46.02], [-3.95, 2.88, 44.2], [-5.86, 3.46, 44.16], [-6.0, 5.17, 43.31], [-7.84, 5.74, 43.28], [-5.34, 4.98, 41.55], [-3.5, 4.41, 41.52], [-8.37, 4.23, 40.67], [-6.46, 3.65, 40.64], [-3.95, 2.88, 38.82], [-5.86, 3.46, 38.78], [-6.0, 5.17, 37.93], [-7.84, 5.74, 37.9], [-5.34, 4.98, 36.17], [-3.5, 4.41, 36.14], [-8.37, 4.23, 35.29], [-6.46, 3.65, 35.25], [-3.95, 2.88, 33.43], [-5.87, 3.47, 33.37], [-5.99, 5.2, 32.56], [-7.84, 5.73, 32.53], [-5.31, 4.99, 30.73], [-3.47, 4.39, 30.72], [-8.35, 4.22, 30.01], [-6.62, 3.69, 30.28], [-9.12, 4.46, 49.28], [0.07, 4.98, 49.47], [-1.88, 0.59, 48.76], [-3.73, 1.16, 48.68], [-1.24, 0.4, 46.92], [-8.51, 5.93, 46.85], [-2.44, 5.75, 46.05], [-0.52, 5.16, 46.02], [-8.96, 4.41, 44.2], [0.05, 4.99, 44.16], [-1.9, 0.6, 43.31], [-3.75, 1.17, 43.28], [-1.24, 0.4, 41.55], [-8.51, 5.93, 41.52], [-2.45, 5.75, 40.67], [-0.54, 5.17, 40.64], [-8.96, 4.41, 38.82], [0.05, 4.99, 38.78], [-1.9, 0.6, 37.93], [-3.75, 1.17, 37.9], [-1.24, 0.4, 36.17], [-8.51, 5.93, 36.14], [-2.45, 5.75, 35.29], [-0.54, 5.17, 35.25], [-8.93, 4.41, 33.43], [0.06, 4.98, 33.4], [-1.91, 0.6, 32.61], [-3.74, 1.16, 32.52], [-1.21, 0.39, 30.82], [-8.45, 5.95, 30.68], [-2.41, 5.72, 30.0], [-0.67, 5.24, 30.2], [-3.21, 5.98, 49.28], [-6.76, 0.41, 49.47], [-6.89, 2.11, 48.76], [-8.73, 2.68, 48.68], [-6.25, 1.92, 46.92], [-4.42, 1.36, 46.85], [-9.27, 1.18, 46.05], [-7.35, 0.59, 46.02], [-3.04, 5.93, 44.2], [-6.77, 0.42, 44.16], [-6.91, 2.12, 43.31], [-8.75, 2.69, 43.28], [-6.25, 1.93, 41.55], [-4.41, 1.36, 41.52], [-9.28, 1.18, 40.67], [-7.37, 0.6, 40.64], [-3.04, 5.93, 38.82], [-6.77, 0.42, 38.78], [-6.91, 2.12, 37.93], [-8.75, 2.69, 37.9], [-6.25, 1.93, 36.17], [-4.41, 1.36, 36.14], [-9.28, 1.18, 35.29], [-7.37, 0.6, 35.25], [-3.02, 5.93, 33.42], [-6.76, 0.41, 33.4], [-6.92, 2.09, 32.56], [-8.74, 2.68, 32.56], [-6.23, 1.89, 30.73], [-4.38, 1.35, 30.67], [-9.24, 1.2, 29.99], [-7.48, 0.63, 29.78], [-10.03, 1.41, 49.28], [-0.84, 1.94, 49.47], [-0.97, 3.64, 48.76], [-2.82, 4.2, 48.68], [-0.33, 3.44, 46.92], [-9.42, 2.89, 46.85], [-3.35, 2.7, 46.05], [-1.43, 2.11, 46.02], [-9.87, 1.36, 44.2], [-0.86, 1.94, 44.16], [-0.99, 3.64, 43.31], [-2.84, 4.21, 43.28], [-0.33, 3.45, 41.55], [-9.42, 2.88, 41.52], [-3.36, 2.7, 40.67], [-1.45, 2.12, 40.64], [-9.87, 1.36, 38.82], [-0.86, 1.94, 38.78], [-0.99, 3.64, 37.93], [-2.84, 4.21, 37.9], [-0.33, 3.45, 36.17], [-9.42, 2.88, 36.14], [-3.36, 2.7, 35.29], [-1.45, 2.12, 35.25], [-9.85, 1.35, 33.43], [-0.85, 1.94, 33.4], [-1.0, 3.65, 32.6], [-2.84, 4.2, 32.55], [-0.31, 3.43, 30.76], [-9.37, 2.85, 30.75], [-3.32, 2.71, 29.94], [-1.58, 2.12, 30.16]], "largest_force_eV_per_A": 0.065}, "run_times": ["structure search with the learned potential PET-MAD and D3 (188 atoms): 348 s on 16 vCPUs (AMD EPYC).", "r²SCAN+rVV10 potentials and edges of a bulk crystal in our DFT code, 2 runs (5 to 8 atoms): 5 to 21 s each on 16 vCPUs (AMD EPYC, Intel Xeon).", "HSE06 band edges of a bulk crystal in our DFT code, 2 runs (5 to 8 atoms): 7 to 13 s each on 16 vCPUs (AMD EPYC).", "r²SCAN+rVV10 relaxation of a slab in our DFT code, 3 runs (60 to 188 atoms): 66 to 1,271 s each on 16 vCPUs (Intel Xeon).", "r²SCAN+rVV10 single point of a slab in our DFT code, 3 runs (60 to 188 atoms): 25 to 327 s each on 16 vCPUs (AMD EPYC, Intel Xeon)."]}